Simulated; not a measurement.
{"formula": "YIrSn3", "space_group": "I4mm", "property": "plasma frequency and Fermi velocity", "method": {"name": "r²SCAN", "program": "The DFT code and BoltzTraP2 26.3.1", "known_error": "In our tests on 28 metals, its plasma frequencies missed the measured ones by 13% in the median and were mostly too high, most of all in the magnets Fe and FeSn, at 1.7 and 2.6 times the measured."}, "notes": ["BoltzTraP2 interpolated the bands from 153 irreducible k-points. The sums over the Fermi surface are at 300 K, without spin–orbit coupling. The plasma frequency is Drude's, unscreened. All electrons are taken to have one mean free path λ, which isn't calculated. Correlations that make electrons heavier are left out."], "values": {"plasma_frequency_eV": 3.13, "rms_fermi_velocity_1e5_m_per_s": 5.84, "resistivity_times_mean_free_path_1e-16_ohm_m2": 30.7, "lowest_plasma_frequency_eV": 3.07, "highest_plasma_frequency_eV": 3.26, "resistivity_times_mean_free_path_along_best_axis_1e-16_ohm_m2": 25.6, "resistivity_times_mean_free_path_along_worst_axis_1e-16_ohm_m2": 34.0}, "structure": {"cell": {"a": 4.742, "c": 10.924}, "sites": [["Y", "2a", 0, 0, 0], ["Ir", "2a", 0, 0, 0.324], ["Sn", "2a", 0, 0, 0.5544], ["Sn", "4b", 0, 0.5, 0.2287]], "relaxed_in": "r²SCAN", "starting_structure": "a guess, made by putting other elements into a known structure and scaling its cell"}, "ground_state": {"method": "r²SCAN", "program": "dft", "energy_above_hull_meV_per_atom": 209, "magnetic_order": "none"}, "notes_on_the_results": {"notes": ["The plasma frequency is 3.07 eV in the ab plane and 3.26 along c, with a root mean square of 3.13. On their own k-mesh, these sums have 0.27 states per eV and atom at the Fermi level.", "The resistivity times λ is 34.0 × 10⁻¹⁶ Ω m² in the ab plane and 25.6 along c, with a harmonic mean of 30.7."]}, "run_times": {"this_property": ["r²SCAN single point with band energies, 3 runs (5 atoms, 400 k-points): from 11 s (bands at 66 k-points) to 32 s (bands at 320 k-points) on 4 vCPUs (AMD EPYC), summing to 58 s.", "BoltzTraP2, band interpolation and Boltzmann transport, 2 runs (5 atoms, 3 bands): 5 s (153 irreducible k-points) and 6 s (66 irreducible k-points) on 4 vCPUs (AMD EPYC).", "Together these used 4.6 vCPU-minutes."]}}